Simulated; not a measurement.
{"formula": "Ba2Ni4Ga3Si", "space_group": "P-4m2", "property": "Bader charges", "method": {"name": "r²SCAN, with Bader's analysis of the density", "program": "our DFT code", "known_error": "In our tests on over 100 crystals, our DFT code's and VASP's mean charges of an element differed by 0.01 e in the median, and by about 0.3 e at most, in perchlorates, where our DFT code's match a calculation with all the electrons."}, "notes": ["Sites are numbered by element in the order of the structure's list, and are given only where an element's atoms differ by 0.05 e or more.", "A Bader charge is not an oxidation state: in a salt it's usually smaller, and in an alloy it also counts how the atoms share the space.", "Our own script averages the atoms' charges, and gives any maximum of the density on a bond between two like atoms of a non-metal or metalloid to those atoms.", "Electrons between the atoms, as in an electride, count as an atom's unless the density has a maximum there."], "caution": "The crystal's structure or ground state is in some doubt; see the notes after the results.", "values": {"mean_charges_e": {"Ba": 1.24, "Ni": -0.57, "Ga": -0.08, "Si": 0.02}, "charges_of_unlike_sites_e": {"Ni1": -0.4, "Ni2": -0.41, "Ni3": -0.73, "Ga1": 0.18, "Ga2": -0.2}, "mean_basin_volumes_Å3": {"Ba": 26.3, "Ni": 17.8, "Ga": 19.2, "Si": 17.6}}, "structure": {"cell": {"a": 4.186, "c": 11.366}, "sites": [["Ba", "2g", 0, 0.5, 0.2525], ["Ni", "1a", 0, 0, 0], ["Ni", "1b", 0.5, 0.5, 0], ["Ni", "2g", 0, 0.5, 0.5925], ["Ga", "1c", 0.5, 0.5, 0.5], ["Ga", "2g", 0, 0.5, 0.905], ["Si", "1d", 0, 0, 0.5]], "relaxed_in": "r²SCAN", "starting_structure": "a guess, made by putting other elements into a known structure and scaling its cell"}, "ground_state": {"method": "r²SCAN", "program": "our DFT code", "energy_above_hull_meV_per_atom": 156, "magnetic_order": "none"}, "notes_on_the_results": {"notes": ["The remaining notes are on the crystal's structure and ground state.", "The crystal's relaxation moved far from the starting structure."]}, "run_times": {"this_property": ["Our DFT code, r²SCAN single point with Bader charges (10 atoms, 486 k-points): 64 s on 4 vCPUs (AMD EPYC)."]}}